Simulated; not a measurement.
{"title": "Ordered monolayers of R–OH (R = dodecyl) on bare monoclinic ZrO₂(001)", "method": "Plane-wave PAW DFT in VASP 6.6.1, at 0 K with no vibrations. rev-vdW-DF2 relaxed the structures, and r²SCAN+rVV10, optB88-vdW and BEEF-vdW are single points on those. The three vdW-DFs use VASP's recommended PAW datasets at 500 eV, and r²SCAN+rVV10 harder ones at 600 eV. The single points have real-space projectors, a dipole correction and on a metal a finer mesh of k-points than the relaxations. Smearing is Gaussian, of 0.15 eV on a metal and otherwise 0.03, and energies are extrapolated to none. At each density, rigid molecules with extended chains were packed from random starts, the learned potential PET-MAD-S with D3 relaxed and varied the best of those, and DFT relaxed the lowest few. The free molecule is the lowest of up to four conformers, with its chain extended. A second search on the potential began from the lowest arrangements of the heads and their protons that it had found with ethyl tails.", "known_errors": "This kind of calculation missed our marks against measured monolayers, each of which was compared at its measured density, or else at the one with the lowest energy per molecule. For 33 layers the change of work function was off by 0.5 to 0.6 eV (69 to 87%, by the functional), mostly too negative, which is about as poor as guessing one value. Only 8 of those were measured from a clean face, and there rev-vdW-DF2 was off by 0.4 eV (56%). The tilts of 22 were off by 23° (109%), mostly too large. The thicknesses of 13 were off by 18%, and the densities of 18 by 19%, both mostly too small. The energies are unchecked. A second, harder search of 55 random layers found a packing over 0.1 eV lower for 3 of them, by up to 0.3 eV (16%). It moved their changes of work function, which depend strongly on the packing, by about 0.14 eV (12%) on average, and by up to 1.6 eV. Finer k-points moved 16 layers' energies by at most 0.02 eV (0.3% on average). The layer is a perfect crystal with at most three molecules in its cell, on a flat face. So small a cell can space the heads unevenly, which overstates a layer's crowding. A real layer has disordered chains, domains and pinholes, and may rebuild the face, as thiolates do on Cu, Ag and Au by binding adatoms. The search started from the stated form of the head, with acidic protons free to move, so another form may be lower. No barrier to forming the layer, or to its falling apart, was calculated. The energies leave out the entropy that a gas loses on binding, and any solvent, so they don't by themselves say which density forms. ", "face": {"name": "bare monoclinic ZrO₂(001)", "made": "The slab was cut from the bulk crystal, with 4 trilayers, of which the lowest is held. Its back is bare and relaxed. It keeps the lattice constants of r²SCAN+rVV10, and was relaxed again in each layer's own cell.", "reference": "In some cells the clean face takes another form, which in rev-vdW-DF2 lowers its energy by 0.14 eV per nm², and changes its work function by +0.34 eV. The energies and changes of work function all count from that form, whose gain per area and vacuum level are from runs in one such cell."}, "molecule": {"formula": "C₁₂H₂₆O", "smiles": "OCCCCCCCCCCCC", "R": "dodecyl"}, "equation": "R–OH → RO* + H*", "notation": "* marks what is on the face, and a negative energy is downhill from the clean face and the gas. The H* is on one of the face's anions. A tilt is from the face's normal, and the thickness runs from the clean face's highest atom to each molecule's highest, both other than H, and is averaged over the cell's molecules. The change of work function is that of the vacuum level over the face, against that under the slab. It leaves out band bending.", "layers": [{"molecules_per_nm²": 3.73, "area_per_molecule_Å²": 26.8, "molecules_in_the_cell": 1, "k_points": "3×3", "energy_of_the_equation_per_molecule_eV": {"rev-vdW-DF2": -2.82, "r²SCAN+rVV10": -3.03, "optB88-vdW": -3.31, "BEEF-vdW": -2.15}, "energy_per_area_in_rev-vdW-DF2_eV_per_nm²": -10.5, "change_of_work_function_eV": {"rev-vdW-DF2": -1.51, "r²SCAN+rVV10": -1.51, "optB88-vdW": -1.52, "BEEF-vdW": -1.46}, "tilt_of_each_tail_degrees": [49], "thickness_Å": 10.9, "gauche_bonds_within_the_cell's_tails": 0, "each_molecule's_bonds_to_the_face_Å": ["O–Zr 2.16, O–Zr 2.20"], "packings_relaxed_with_the_potential": 198, "DFT's_other_packings_above_it_eV_per_molecule": [0.05, 0.12]}, {"molecules_per_nm²": 2.48, "area_per_molecule_Å²": 40.2, "molecules_in_the_cell": 2, "k_points": "2×3", "energy_of_the_equation_per_molecule_eV": {"rev-vdW-DF2": -2.78, "r²SCAN+rVV10": -2.96, "optB88-vdW": -3.27, "BEEF-vdW": -2.26}, "energy_per_area_in_rev-vdW-DF2_eV_per_nm²": -6.9, "change_of_work_function_eV": {"rev-vdW-DF2": -1.19, "r²SCAN+rVV10": -1.17, "optB88-vdW": -1.19, "BEEF-vdW": -1.15}, "tilt_of_each_tail_degrees": [65, 64], "thickness_Å": 7.8, "gauche_bonds_within_the_cell's_tails": 0, "each_molecule's_bonds_to_the_face_Å": ["O–Zr 2.00", "O–Zr 2.14, O–Zr 2.16"], "packings_relaxed_with_the_potential": 418, "DFT's_other_packings_above_it_eV_per_molecule": [0.0, 0.05], "notes_on_the_results": {"doubts": ["One of the face's O has moved by 1.6 Å under the layer, and the values include that change of the face."]}}], "between_the_densities": {"molecules_per_nm²_with_the_lowest_energy_per_molecule": {"rev-vdW-DF2": 3.73, "r²SCAN+rVV10": 3.73, "optB88-vdW": 3.73, "BEEF-vdW": 2.48}, "one_density_is_within_0.05_eV_of_the_lowest_in_every_method": false, "energy_of_each_added_molecule_eV": {"from 2.48 to 3.73 per nm²": {"rev-vdW-DF2": -2.9, "r²SCAN+rVV10": -3.2, "optB88-vdW": -3.4, "BEEF-vdW": -1.9}}, "note": "An added molecule's energy is a small difference between two layers, which magnifies their errors several times."}, "structure_of_one_layer": {"molecules_per_nm²": 3.73, "cell_Å": [[5.128, 0.0, 0.0], [0.0, 5.232, 0.0], [0.0, 0.0, 48.0]], "atoms_Å": ["O 4.07 3.73 1.00 held", "O 1.31 1.07 1.24 held", "Zr 2.83 5.00 1.90 held", "Zr 0.12 2.43 2.08 held", "O 1.55 3.73 2.69 held", "O 3.70 1.30 2.99 held", "O 3.98 3.99 3.59", "O 0.92 1.59 4.02", "Zr 2.53 2.81 4.50", "Zr 4.81 0.20 4.84", "O 1.28 4.19 5.33", "O 3.24 1.28 5.77", "O 3.67 3.84 6.18", "O 0.46 0.95 6.77", "Zr 2.13 4.98 7.13", "Zr 4.42 2.42 7.56", "O 0.90 3.59 8.00", "O 2.83 1.31 8.45", "O 3.26 3.98 8.77", "O 0.01 1.75 9.59", "Zr 1.78 2.77 9.90", "Zr 3.89 0.18 10.11", "O 0.61 4.45 10.71", "O 2.46 1.22 11.03", "O 3.12 3.80 11.31", "C 3.59 3.40 12.60", "C 2.48 3.34 13.65", "C 1.94 4.70 14.09", "C 0.97 4.58 15.26", "C 0.38 5.92 15.73", "C -0.58 5.76 16.90", "C -1.13 7.09 17.42", "C -2.10 6.93 18.60", "C -2.66 8.26 19.10", "C -3.62 8.13 20.28", "C -4.17 9.48 20.75", "C -5.14 9.36 21.92", "H 4.38 4.10 12.92", "H 4.06 2.40 12.51", "H 2.90 2.82 14.53", "H 1.67 2.69 13.28", "H 1.45 5.20 13.24", "H 2.78 5.36 14.37", "H 0.14 3.89 14.99", "H 1.49 4.10 16.12", "H -0.14 6.41 14.88", "H 1.21 6.60 16.01", "H -0.07 5.23 17.73", "H -1.43 5.11 16.61", "H -0.29 7.75 17.72", "H -1.65 7.63 16.60", "H -2.93 6.27 18.31", "H -1.58 6.42 19.44", "H -3.18 8.77 18.26", "H -1.82 8.93 19.38", "H -3.11 7.63 21.12", "H -4.47 7.47 19.99", "H -3.33 10.14 21.03", "H -4.68 9.98 19.90", "H -6.01 8.73 21.67", "H -5.53 10.35 22.23", "H -4.65 8.92 22.80", "H 1.27 5.14 11.01"]}, "run_times": ["rev-vdW-DF2 relaxation of a molecule in VASP, with the learned potential PET-MAD-S choosing the steps, 2 runs (39 atoms): 307 to 348 s each on 32 vCPUs (AMD EPYC).", "single points of a molecule in VASP, in rev-vdW-DF2, optB88-vdW, BEEF-vdW (39 atoms): 486 s on 32 vCPUs (AMD EPYC).", "single points of a molecule in VASP, in r²SCAN+rVV10 (39 atoms): 448 s on 32 vCPUs (AMD EPYC).", "search over packings with the learned potential PET-MAD-S and D3, 6 runs (33 to 63 atoms): 126 to 469 s each on 16 vCPUs (AMD EPYC, Intel Xeon).", "rev-vdW-DF2 relaxation in VASP, with the learned potential PET-MAD-S choosing the steps, 8 runs (63 to 150 atoms): 271 to 2,084 s each on 32 vCPUs (AMD EPYC, Intel Xeon).", "rev-vdW-DF2 relaxation in VASP, with the learned potential PET-MAD-S choosing the steps, 2 runs (24 atoms): 401 to 659 s each on 16 vCPUs (AMD EPYC).", "single points in VASP, in rev-vdW-DF2, optB88-vdW, BEEF-vdW, 3 runs (63 to 150 atoms): 275 to 1,852 s each on 32 vCPUs (AMD EPYC, Intel Xeon).", "single points in VASP, in r²SCAN+rVV10, 4 runs (24 to 150 atoms): 291 to 3,161 s each on 32 vCPUs (AMD EPYC, Intel Xeon).", "single points in VASP, in rev-vdW-DF2, with spin, 2 runs (63 to 150 atoms): 229 to 1,400 s each on 32 vCPUs (AMD EPYC).", "single points in VASP, in rev-vdW-DF2, optB88-vdW, BEEF-vdW (24 atoms): 414 s on 16 vCPUs (AMD EPYC).", "search over packings with the learned potential PET-MAD-S and D3, 6 runs (90 to 150 atoms): 559 to 1,025 s each on 32 vCPUs (AMD EPYC, Intel Xeon)."]}